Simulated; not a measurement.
{"film": "amorphous Ga–Zn oxide (Ga:Zn = 1:5)", "defect": "a doubly ionised oxygen vacancy", "series": "Oxygen vacancies in whole cells of amorphous In–Ga–Zn oxides, from film to film", "method": "Plane-wave PAW DFT in our DFT code, at the one k-point (¼, ¼, ¼) and at the film's own fixed lattice. r²SCAN found the structures, with the middle of a smooth cutoff at 330 eV in the searches and then at 540 eV. HSE06, DD-PBE0 and HISS are single points at those structures, at 510 eV. DD-PBE0 has 1/ε∞ = 0.288 of exact exchange, by the film's calculated ε∞, and HISS is a double range-separated hybrid. An even number of electrons was relaxed without spin, and then tested for a lower magnetic state in r²SCAN, but not in the hybrids. \"HSE06, relaxed\" has each structure converged again in HSE06. The search alone was at the k-point (½, ½, ½). A site is named by the metals about its O in the perfect film. A vacancy's site is the O's place that is left over when all O are matched to those by the least movement. The vacancy was relaxed at every O, and again with each near O halfway into it. Further starts came from a learned potential, which relaxed nine hard shakes at every O, and annealed the 16 lowest sites for 16 ps at up to 900 K. The neutral vacancy was relaxed at every O and about the lowest ionised forms, with metals drawn together, but had no anneal of its own, which may raise the level. A neutral form counts only if it keeps its electrons, though one that gives them to the conduction band may lie lower. A minimum or a hop wasn't kept if its atoms that move over 0.5 Å (16 or more, for a neutral form) form a chain across the cell, and so join their own images. A glass can relax for good when it's disturbed. So at low or limiting minima the defect was undone and the film relaxed, and any gain of over 0.05 eV was added back there, and at each minimum that is nearer to that film than to the first. That test can miss a gain, so a low site may still owe some of its depth to one. It can also find a gain that a form hadn't taken, which puts that form too high. A vacancy's O was put back in its own place and in other holes, 24 of them for the lowest sites. Hops between those minima were then tried in rounds, the likeliest to carry the flow first, by nudged elastic bands, and each saddle was converged and relaxed down both sides. It gets the lesser of their gains, and lies no lower than either. A converged elastic band also joins its own ends, at its top, and a low one that failed to was run longer, with twice the images. A band can step over a narrow saddle or a gain, or pass through a minimum or a hop that spans the cell, and so may join its ends too low. A minimum's chain across the cell was counted from the first film. But once the search had ended, up to two refused minima of charge +2 were tested further, if they lay over 0.05 eV under the lowest and had no chain as counted from a film that had relaxed for good. Each was kept if it stayed that low after more tests for a gain, and also after allowing for its change against plain vacancies in a cell four times as large. A gain that those tests found was also added back at any kept minimum that is nearer to its film than to every earlier one. The long-range barrier is the top of the lowest way that was found from a site to its own periodic image, over the cell's lowest site, without the zero-point energy. The diffusivity D is that of one defect in equilibrium on the whole periodic network, as the mean of three axes. The search aims at the lowest way in any direction, so D is often that of one channel, which repeats from cell to cell. Rates are from harmonic transition-state theory with quantum modes and no thermal expansion, times Skodje and Truhlar's tunnelling factor for a parabolic barrier. A prefactor is one saddle's rate divided by exp(−barrier/kT), so it includes the zero-point energy, which the barrier leaves out. Every method's rate has r²SCAN's prefactor, in which any other mode within 15 cm⁻¹ of zero counts as 15. The modes are the whole cell's, at the search's settings. A site's share of the time includes its vibrations' free energy, and a rate from the lowest site counts only for that site's share. Only the sites and saddles that matter most were converged at 540 eV, and have their own hybrids and modes. The rest keep the search's energies, moved as those moved on average, though a hybrid can reorder them by a few tenths of an eV. A linear fit of ours, of the hybrids' energies to interatomic distances, then picked any further minima of charge +2 that a hybrid might put under the lowest, and up to three of those were converged too. One was passed over if it lay in another relaxed film, or if its own or a neighbour's undoing showed a gain in r²SCAN, or by that fit one of over half its depth in a hybrid. No value is the fit's. It also picked saddles to converge, where their assumed heights made a hybrid's way across seem too low or too high. A step's free energy is never taken as lower than that of either end. Where unconverged minima more than halved D in that way, the weightiest were converged too. A missed hop would make D too low, and a missed deeper site too high. A real film also has rarer and deeper sites than one cell, and other defects that trap, so fewer defects should move more slowly there. A formation energy has the Fermi level at the same method's conduction edge, with the atoms at rest, counts O from ½O₂ and H from ½H₂, and has Kumagai and Oba's correction for a charge's images, as the mean over the cell's converged structures at that charge. The level is the Fermi level at which the lowest forms that were found at the two charges tie, wherever they lie in the cell. It's counted from that edge, so one in the gap is negative. D is the vacancy's, as the net flow of O that it carries, and not a tracer's. D at the edge is for the Fermi level at the conduction edge, if the ionised vacancy freely becomes the cell's lowest neutral one, which is assumed not to move. That one's hops would raise it, and a lower neutral form would lower it. It leaves out the charge +1, and the change in vibrations between those two. In, Ga and Zn count as bonded to O within 2.65, 2.35 and 2.5 Å, and to H within 2.45, 2.2 and 2.25. A bond to O is broken or made if it passes that by 0.15 Å on both sides.", "film's_making": "The film is modelled by 7 cubic, periodic and stoichiometric cells of 150 atoms, with no surface and no hydrogen of their own. A learned potential cooled each from a melt, at 30 K/ps from 1,900 to 700 K, at no pressure. Most compositions were cooled more slowly, but those like this one then tend to crystallise. 1 more of this film's cells was dropped for beginning to crystallise. r²SCAN relaxed the cells to zero pressure, though a cube keeps a shear stress of about 1 GPa, and aged them: it put a vacancy (neutral, and +2) or a proton at each O, or a hydride beside each metal atom, relaxed, undid that and relaxed again, and kept any form that was over 0.04 eV lower with no O–O or metal–metal bond. A wider search can still find lower ones. A sputtered or ALD film isn't made so, and its structure may differ.", "known_errors": "An ionised vacancy's change fills much of so small a cell, so one cell's figures are rough. In six cells of different compositions, r²SCAN's search went on with more starts at every O, about 65% more hops and a longer anneal at 1,000 K. That found a lower way across in three, by 0.10 to 0.32 eV, and moved the barrier by 0.13 eV (root mean square; 9%) and D at 300 °C by 0.9 of a decade. In 12 cells the lowest site and the two weightiest saddles were converged again in a cell eight times as large, in r²SCAN at the lower cutoff and with no new search. The heights of 19 saddles moved by 0.27 eV (root mean square; 19% of the mean barrier), and by up to 0.8, while 5 didn't converge. None of those cells was of lowered density. A minimum that is nearer to several relaxed films than to the first takes the greatest of their gains, which may be too much. At the search's own sites every method takes r²SCAN's gain, which the lowest has in about a third of the cells. Some of a site's depth in a hybrid may be a gain of the film's that r²SCAN lacks. The remaining tests were of single hops in such films. At the full cutoff and with opposite finite differences, 12 hops' r²SCAN prefactors moved by 0.08 of a decade (root mean square; 20%), but the harmonic approximation itself wasn't tested. At the same structures, 31 r²SCAN barriers differed in VASP by 0.05 eV (root mean square; 6%). Against the RPA at the same structures, 36 barriers of defects with H were on average 12% lower in r²SCAN, and 7 to 8% in HSE06 and DD-PBE0, while HISS's scattered by 12%. For 24 of bare vacancies, the root mean square difference was 5% in HSE06 and DD-PBE0, 10% in r²SCAN and 14% in HISS.", "lab_check": "We found no measured barrier or rate that is known to be this defect's, so these values are unchecked. Models of films' anneals and transistors' drift that were built on like calculations have missed their tests against measurements.", "cell": {"name": "cell 1", "atoms": "Ga12 Zn60 O78", "side_Å": 12.43, "film's_density_g/cm³": 5.27, "defects_per_cm³": "5e+20"}, "search": "593 relaxations and 630 tried hops gave 575 minima and 272 saddles that were kept. Of those, 9 sites and 9 tops were converged at 540 eV and kept, which in r²SCAN at 300 °C have 99% of the defect's time and 87% of the resistance. The main ones are given.", "lowest_sites": [{"site": "O 134 (Zn4)", "film's_change": {"furthest_move": "Zn by 1.66 Å", "move_over_0.5_Å": "9 Zn, 11 O and 1 Ga", "bonds_broken": "10 Zn–O", "bonds_made": "13 Zn–O"}, "over_the_lowest_eV": {"r²SCAN": 0.0, "HSE06": 0.0, "DD-PBE0": 0.0, "HISS": 0.17, "HSE06, relaxed": 0.0}, "share_of_the_defect's_time_in_r²SCAN": {"100 °C": "99%", "400 °C": "92%"}, "notes": ["Here or in a minimum beside it the film itself has relaxed for good, for which 0.06 eV, from the search, was added to every method's energy."]}, {"site": "O 116 (Zn4)", "film's_change": {"furthest_move": "Zn by 1.26 Å", "move_over_0.5_Å": "7 Zn and 2 O", "bonds_broken": "1 Ga–O and 5 Zn–O", "bonds_made": "8 Zn–O"}, "over_the_lowest_eV": {"r²SCAN": 0.03, "HSE06": 0.09, "DD-PBE0": 0.01, "HISS": 0.0, "HSE06, relaxed": 0.09}, "share_of_the_defect's_time_in_r²SCAN": {"100 °C": "0%", "400 °C": "1%"}}], "lowest_way_across_in_r²SCAN": {"steps": 19, "sites": "O 139 (Zn4), O 142 (Zn3), O 139 (Zn4), O 134 (Zn4), O 116 (Zn4), O 101 (GaZn3), O 139 (Zn4), O 101 (GaZn3), O 139 (Zn4)"}, "limiting_steps": [{"step": "the film rearranges about the defect", "top": "a shallow minimum, from which the path falls with no saddle", "sites": ["Zn3", "GaZn3"], "O_moves_Å": 1.48, "film's_change": {"furthest_move": "O by 1.48 Å", "move_over_0.5_Å": "4 O and 8 Zn", "bonds_broken": "10 Zn–O", "bonds_made": "10 Zn–O"}, "moving_O's_metals": "Zn at 2.01 Å (4 O), Zn at 2.03 Å (3 O), Zn at 2.04 Å (3 O), Zn at 2.22 Å (4 O)", "atoms_within_3.5_Å_of_the_moving_O_xyz": "O 0.00 0.00 0.00; Zn 0.21 -0.94 -1.76; Zn 1.37 1.40 0.54; Zn 0.16 -1.34 1.53; Zn -2.09 0.75 -0.17; O -0.78 -0.62 2.98; O -1.13 -2.47 -1.65; O -0.92 -0.03 -3.19; O 1.06 3.16 -0.14; O 3.04 0.80 1.25; Zn -1.49 -3.16 0.10; O -2.20 2.70 -0.39", "over_the_lowest_site_eV": {"r²SCAN": 1.41, "HSE06": 1.43, "DD-PBE0": 1.44, "HISS": 1.67}, "share_of_the_network's_resistance_in_r²SCAN": {"100 °C": "60%", "400 °C": "59%"}, "notes": ["Converging it again in HSE06 moved an atom by 1.2 Å, to another structure, so that has no value."]}, {"step": "the film rearranges about the defect", "top": "a saddle", "sites": ["Zn4"], "O_moves_Å": 1.09, "film's_change": {"furthest_move": "O by 1.14 Å", "move_over_0.5_Å": "2 O and 1 Zn", "bonds_broken": "2 Zn–O", "bonds_made": "2 Zn–O"}, "moving_O's_metals": "Zn at 1.92 Å (3 O), Zn at 1.97 Å (4 O), Ga at 1.97 Å (5 O), Zn at 2.43 Å (5 O)", "atoms_within_3.5_Å_of_the_moving_O_xyz": "O 0.00 0.00 0.00; Zn -1.88 0.13 -0.38; Zn 1.02 -1.49 -0.77; Ga 0.41 1.34 1.39; Zn 1.53 1.37 -1.30; O 2.18 1.25 0.66; O -1.45 1.73 1.56; Zn -0.66 -1.02 2.73; O 0.61 0.31 2.95; O 0.66 -1.55 -2.64; O -2.37 1.92 -0.95; O -2.72 -1.57 -0.69; O 0.25 1.45 -2.90; O 3.00 -1.64 0.00", "imaginary_wavenumber_cm⁻¹": 95, "over_the_lowest_site_eV": {"r²SCAN": 1.39, "HSE06": 1.43, "DD-PBE0": 1.43, "HISS": 1.59, "HSE06, relaxed": 1.43}, "prefactor_from_r²SCAN's_lowest_site_THz": {"100 °C": 0.78, "200 °C": 0.92, "300 °C": 1.0, "400 °C": 1.1}, "share_of_the_network's_resistance_in_r²SCAN": {"100 °C": "18%", "400 °C": "12%"}}, {"step": "the film rearranges about the defect", "top": "a saddle", "sites": ["GaZn3", "Zn4"], "O_moves_Å": 1.25, "film's_change": {"furthest_move": "O by 1.25 Å", "move_over_0.5_Å": "2 O and 1 Zn", "bonds_broken": "2 Zn–O", "bonds_made": "2 Zn–O"}, "moving_O's_metals": "Ga at 1.88 Å (5 O), Zn at 1.92 Å (4 O), Zn at 1.95 Å (4 O), Zn at 2.27 Å (5 O)", "atoms_within_3.5_Å_of_the_moving_O_xyz": "O 0.00 0.00 0.00; Ga -1.74 0.13 0.71; Zn 0.57 1.62 0.86; Zn 1.59 -1.00 -0.54; Zn -0.80 -0.44 -2.08; O -2.16 -1.24 -0.70; O 1.10 -0.48 -2.40; O -1.32 2.04 1.15; O -1.55 -0.88 2.29; O 0.86 -2.82 -0.65; Zn 0.17 -1.57 2.62; O 1.82 2.60 -0.31; O 2.13 1.41 2.01; Zn -1.26 -2.90 -1.33", "imaginary_wavenumber_cm⁻¹": 48, "over_the_lowest_site_eV": {"r²SCAN": 1.38, "HSE06": 1.42, "DD-PBE0": 1.41, "HISS": 1.56, "HSE06, relaxed": 1.42}, "prefactor_from_r²SCAN's_lowest_site_THz": {"100 °C": 0.35, "200 °C": 0.42, "300 °C": 0.47, "400 °C": 0.51}, "share_of_the_network's_resistance_in_r²SCAN": {"100 °C": "9%", "400 °C": "6%"}, "sets_the_barrier_in": ["r²SCAN", "HSE06", "DD-PBE0", "HSE06, relaxed"]}, {"step": "the film rearranges about the defect", "top": "a shallow minimum, from which the path falls with no saddle", "sites": ["Zn4", "GaZn3"], "O_moves_Å": 0.69, "film's_change": {"furthest_move": "Zn by 0.93 Å", "move_over_0.5_Å": "2 Zn and 1 O", "bonds_broken": "2 Zn–O", "bonds_made": "2 Zn–O"}, "moving_O's_metals": "Zn at 1.97 Å (4 O), Zn at 2.01 Å (3 O), Zn at 2.05 Å (3 O), Zn at 2.20 Å (4 O)", "atoms_within_3.5_Å_of_the_moving_O_xyz": "O 0.00 0.00 0.00; Zn 0.18 -1.04 -1.67; Zn 1.30 1.41 0.59; Zn -0.03 -1.32 1.57; Zn -1.83 0.81 -0.91; O -1.10 0.13 -2.83; O -1.26 -2.49 -1.53; O -0.86 -0.49 3.03; O 2.94 0.81 1.36; O 1.01 3.20 -0.06; O -2.20 2.62 -0.42", "over_the_lowest_site_eV": {"r²SCAN": 1.37, "HSE06": 1.38, "DD-PBE0": 1.39, "HISS": 1.58, "HSE06, relaxed": 1.38}, "share_of_the_network's_resistance_in_r²SCAN": {"100 °C": "3%", "400 °C": "2%"}, "sets_the_barrier_in": ["HISS"]}], "long-range_barrier_eV": {"r²SCAN": 1.38, "HSE06": 1.42, "DD-PBE0": 1.41, "HISS": 1.58, "HSE06, relaxed": 1.42}, "its_range_across_methods": {"eV": 0.2, "percent_of_their_mean": 14}, "that_barrier_plus_the_lowest_site's_formation_energy_eV": {"r²SCAN": 3.79, "HSE06": 4.22, "DD-PBE0": 5.2, "HISS": 5.36, "HSE06, relaxed": 4.22}, "plainly_relaxed_vacancies_over_the_lowest_site_in_r²SCAN_eV": {"least": 0.51, "median": 1.65}, "level_(+2/0)_between_the_lowest_forms,_from_the_conduction_edge_eV": {"r²SCAN": 0.31, "HSE06": 0.08, "DD-PBE0": -0.38, "HISS": -0.22, "HSE06, relaxed": 0.07}, "diffusivity": {"100 °C": {"log10_of_D_in_cm²/s": {"r²SCAN": -20.5, "HSE06": -20.9, "DD-PBE0": -20.9, "HISS": -21.8}, "range_in_decades": 1.3, "log10_of_D_at_the_edge": {"r²SCAN": -20.5, "HSE06": -20.9, "DD-PBE0": -31.3, "HISS": -27.4}}, "200 °C": {"log10_of_D_in_cm²/s": {"r²SCAN": -16.5, "HSE06": -16.7, "DD-PBE0": -16.8, "HISS": -17.5, "HSE06, relaxed": -16.7}, "range_in_decades": 1.1, "log10_of_D_at_the_edge": {"r²SCAN": -16.5, "HSE06": -16.7, "DD-PBE0": -24.9, "HISS": -21.7, "HSE06, relaxed": -16.7}}, "300 °C": {"log10_of_D_in_cm²/s": {"r²SCAN": -13.8, "HISS": -14.8, "HSE06, relaxed": -14.0}, "range_in_decades": 0.9, "log10_of_D_at_the_edge": {"r²SCAN": -13.8}}, "400 °C": {"log10_of_D_in_cm²/s": {"r²SCAN": -12.0, "HSE06": -12.2, "DD-PBE0": -12.2, "HISS": -12.8, "HSE06, relaxed": -12.2}, "range_in_decades": 0.8, "log10_of_D_at_the_edge": {"r²SCAN": -12.0, "HSE06": -12.2, "HISS": -15.2, "HSE06, relaxed": -12.2}}}, "Arrhenius_fit_of_D": {"activation_energy_eV": {"r²SCAN": 1.41, "HSE06": 1.44, "DD-PBE0": 1.44, "HISS": 1.5, "HSE06, relaxed": 1.44}, "log10_of_D0_in_cm²/s": {"r²SCAN": -1.4, "HSE06": -1.4, "DD-PBE0": -1.4, "HISS": -1.6, "HSE06, relaxed": -1.4}}, "notes": ["In the search, the defect was undone at 46 minima of charge +2, and gains of up to 0.39 eV were added back at 5 of all 575.", "In the search's r²SCAN a refused minimum lay 0.12 eV (9% of the long-range barrier) under the lowest site, in a film that had relaxed for good, with the gain that was then known added back. It wasn't kept, as its own or a neighbouring minimum's test found a still lower film, though it may not have taken all that gain.", "Of the minima that held D down, 2 were converged and kept.", "At 4 of the converged sites and tops the run in relaxed HSE06 failed or moved away, so the HSE06 single point stands in, plus the others' mean change on relaxing."], "run_times": ["rough r²SCAN relaxations of a search, in our DFT code, 164 runs (150 atoms): 7 to 40 s each on one H200.", "rough r²SCAN searches for saddles, from guesses or nudged elastic bands, with their descents, in our DFT code, 208 runs (149 atoms): 28 to 142 s each on one H200.", "rough r²SCAN nudged elastic bands with twice the images, and their saddles and descents, in our DFT code (149 atoms): 49 s on one H200.", "rough r²SCAN searches for saddles, from guesses or nudged elastic bands, with their descents, in our DFT code, 2 runs (149 atoms): 51 to 55 s each on one H100.", "rough r²SCAN relaxations of a search, in our DFT code, 24 runs (150 atoms): 54 to 1,098 s each on 4 vCPUs (AMD EPYC, Intel Xeon).", "rough r²SCAN relaxations of a search, in our DFT code, 8 runs (150 atoms): 76 to 313 s each on 8 vCPUs (AMD EPYC, Intel Xeon).", "r²SCAN relaxation and single point, in our DFT code, 11 runs (149 atoms): 11 to 23 s each on one H200.", "single points in HSE06, DD-PBE0, HISS, with the search for lower states, in our DFT code, 16 runs (149 atoms): 32 to 44 s each on one H200.", "HSE06 relaxation and single point, in our DFT code, 11 runs (149 atoms): 16 to 32 s each on one H200.", "the whole cell's rough r²SCAN force constants, by finite differences, in our DFT code, 12 runs (149 atoms): 85 to 145 s each on one H200.", "r²SCAN saddle search and single point, in our DFT code, 5 runs (149 atoms): 11 to 18 s each on one H200.", "HSE06 saddle search and single point, in our DFT code, 5 runs (149 atoms): 19 to 40 s each on one H200.", "the molecule O₂ in each method, in our DFT code (2 atoms): 270 s on 8 vCPUs (AMD EPYC).", "r²SCAN relaxation and single point, in our DFT code, 2 runs (149 atoms): 127 to 137 s each on 8 vCPUs (AMD EPYC).", "single points in HSE06, DD-PBE0, HISS, with the search for lower states, in our DFT code, 2 runs (149 atoms): 37 to 43 s each on one H100.", "HSE06 relaxation and single point, in our DFT code, 2 runs (149 atoms): 21 to 23 s each on one H100.", "the whole cell's rough r²SCAN force constants, by finite differences, in our DFT code, 2 runs (149 atoms): 110 to 122 s each on one H100."]}